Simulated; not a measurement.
{"subject": "a clean grain boundary", "material": "TaN (WC type)", "boundary": "(21-34) twin boundary", "method": "Plane-wave PAW DFT in our DFT code, at 0 K, without vibrations or spin–orbit coupling. The cell is a periodic bicrystal of 88 atoms, with two equivalent boundaries about 13 Å apart. r²SCAN relaxed its atoms (to 0.01 eV/Å, from a shaken start in place of the program's test for saddles) and its third vector, with the other two held at r²SCAN's bulk lattice. The boundary's energy is the bicrystal's excess over the perfect crystal, on the same k-points in the plane. The work of separation is the energy to part one boundary into two faces in the same repeat, so it has no plastic work and no larger reconstruction. The faces are as the cut leaves them, and may keep part of the boundary. They may also be rough, or rebuild within that repeat as they relax. r²SCAN relaxed the faces on a coarser mesh, and their energy is on the bicrystal's. The values in PBEsol and RPBE are single points on r²SCAN's structures, scaled evenly to each method's own bulk volume. The bicrystal's mesh has 90 k-points, a Gaussian smearing of 0.15 eV is extrapolated to none, and the smooth cutoff's middle is 510 eV in r²SCAN, 480 eV in PBEsol and 480 eV in RPBE. The search for lower electronic states was on for these energies.", "search": "Potentials only proposed the structures. 3,119 trials, many with annealing, varied the grains' slide and the boundary's number of atoms, in repeats of up to 2 coincidence cells, at the crystal's own composition. Most ran on the learned potential NEP89, and the learned potential PET-MAD ranked the best. The first two searches, which were independent, did not end on the same energy. r²SCAN relaxed 5 candidates, and this is the lowest that ended soundly, or the simplest within 0.003 J/m² plus 0.7% of it. The cut is the weaker in r²SCAN of the two weakest that the potential found in 712 trials, in the boundary's own repeat and a larger one. It tried flat and wavy cuts, and others from annealing which side each atom goes to, on a fitted count of broken bonds.", "lab_check": "Our energies of conducting compounds' boundaries have no lab check, as we found no usable measurement.", "our_tests": "These are of samples from all our crystals. Of 62 boundaries searched again, about three times as long and from other seeds, 4 fell by 3 to 5% in energy and no other by over 1%. In 30, grains 1.7 times as thick changed the energy by 1.3% on average (at most 6.5%), and the excess volume by 0.03 Å (10% of its mean). Relaxing 13 again, with no symmetry and the program's own tolerances and test for saddles, left 12 within 0.5%, while one grain of the other transformed. On six, VASP's r²SCAN was within 3% of our DFT code's in the work of separation, and in the energy within 4%, or 0.003 J/m² for a twin of 0.02.", "doubts": ["Its work of separation is an upper bound, as a larger repeat or a further search may find a weaker cut.", "Some of these results are doubtful; see the notes after them."], "geometry": {"relation": "The upper grain is the lower one turned by 180° about the boundary's normal.", "disorientation_deg": 92, "lower_grain's_directions": {"x": "[01-1-1]"}, "r²SCAN_lattice_constants_A": [2.937, 2.937, 2.885], "in_series": ["twins by 180° about the boundary's normal"]}, "boundary_energy_J_m2": {"r²SCAN": 3.209, "PBEsol": 3.245, "RPBE": 2.752}, "work_of_separation_J_m2": {"r²SCAN": 3.71, "PBEsol": 4.01, "RPBE": 2.86}, "agreement": "The methods agree on the sign of the boundary's energy, and span 15% of r²SCAN's value. The methods agree on the sign of the work of separation, and span 31% of r²SCAN's value.", "r²SCAN_plain_faces": {"about": "r²SCAN relaxed the perfect crystal's slab, 14 Å thick or more and in its smallest repeat, at the flat cut on this plane that the potential found weakest. Where the grains' planes differ, it's the mean of their two slabs. The work to those faces is the work of that cleaving less the boundary's energy.", "work_of_cleaving_the_perfect_crystal_J_m2": 6.72, "work_of_separation_to_those_faces_J_m2": 3.51}, "r²SCAN_form": {"about": "A bond joins unlike atoms within 2.78 Å, so any between like atoms go uncounted. An atom is disturbed if its nearest shells, of twelve or more atoms, lie, as a root mean square, over a tenth of the shortest bond from their places in either grain. A hole's radius is the distance from its middle to the nearest nucleus. Counts are for one boundary.", "excess_volume_A3_per_A2": 0.61, "repeat_in_coincidence_cells": 1, "repeat's_area_A2": 37.3, "the_boundary's_plane_is": "no mirror or glide plane", "disturbed_atoms_per_nm2": 50.9, "net_bonds_missing_per_nm2": 21.4, "bonds_cut_in_separation_per_nm2": 32.1, "shortest_distances_A": {"bicrystal": {"N–N": 2.67, "N–Ta": 2.01, "Ta–Ta": 2.57}, "bulk": {"N–N": 2.88, "N–Ta": 2.23, "Ta–Ta": 2.88}}, "roomiest_hole's_radius_A": {"bicrystal": 2.23, "bulk": 1.84}}, "r²SCAN_sites": {"about": "The 12 most disturbed of the boundary's unlike sites, and then the bulk's.", "columns": ["element", "height_over_the_boundary_A", "in_each_repeat", "bonds", "shortest_bond_A", "mean_bond_A", "voronoi_volume_A3", "bader_charge_e", "moment_muB"], "rows": [["Ta", 0.03, 1, 4, 2.01, 2.12, 12.6, 1.55, 0.14], ["Ta", -0.18, 1, 5, 2.11, 2.21, 13.2, 1.79, 0.03], ["N", 1.04, 1, 5, 2.08, 2.11, 10.7, -1.68, 0.01], ["N", -0.36, 1, 5, 2.16, 2.21, 12.1, -1.67, 0.01], ["N", -1.05, 1, 4, 2.01, 2.09, 13.2, -1.63, 0.01], ["Ta", 0.9, 1, 5, 2.11, 2.23, 13.7, 1.54, 0.18], ["N", 1.42, 1, 5, 2.11, 2.18, 12.0, -1.71, 0.01], ["Ta", -1.43, 1, 5, 2.07, 2.18, 11.4, 1.45, 0.0], ["Ta", 1.45, 1, 5, 2.18, 2.26, 13.2, 1.63, 0.02], ["Ta", -1.84, 1, 5, 2.15, 2.22, 12.8, 1.4, 0.01], ["N", -1.6, 1, 6, 2.17, 2.23, 10.8, -1.68, 0.0], ["N", -2.13, 1, 5, 2.15, 2.18, 12.4, -1.64, 0.01], ["Ta", "bulk", null, 6, 2.23, 2.23, 10.8, 1.66, 0.0], ["N", "bulk", null, 6, 2.23, 2.23, 10.8, -1.66, 0.0]]}, "r²SCAN_other_forms": [{"repeat_in_coincidence_cells": 1, "boundary_energy_J_m2": 3.265, "excess_volume_A3_per_A2": 0.87}, {"repeat_in_coincidence_cells": 2, "boundary_energy_J_m2": 3.363, "excess_volume_A3_per_A2": 0.59}], "r²SCAN_structure": {"about": "The relaxed bicrystal, in Cartesian Å. One boundary lies at z = 13.30, and the other at about 0.", "cell": [[5.847, 0.0, 0.0], [-1.423, 6.387, 0.0], [0.0, 0.0, 26.601]], "atoms": ["Ta 0.42 0.08 0.03", "Ta -0.52 3.44 0.90", "N 0.87 1.87 1.04", "N 3.16 3.70 1.42", "Ta 1.73 5.35 1.45", "N -0.48 5.54 1.92", "Ta 5.30 0.87 2.28", "N 3.16 0.96 2.64", "Ta 1.74 2.66 2.75", "N -0.50 2.87 3.14", "Ta 3.92 4.52 3.28", "N 1.74 4.68 3.68", "Ta 0.32 6.34 3.88", "N 5.38 0.12 4.31", "Ta 3.92 1.80 4.50", "N 1.74 1.97 4.86", "Ta 0.29 3.65 5.04", "N 3.96 3.82 5.43", "Ta 2.51 5.48 5.63", "N 0.33 5.65 6.01", "Ta 0.30 0.94 6.21", "N 3.96 1.11 6.60", "Ta 2.51 2.79 6.79", "N 0.33 2.95 7.16", "Ta 4.73 4.63 7.36", "N 2.54 4.79 7.74", "Ta 2.50 0.09 7.94", "N 0.33 0.26 8.32", "Ta 4.72 1.92 8.51", "N 2.54 2.10 8.90", "Ta 1.12 3.77 9.11", "N 4.78 3.92 9.49", "Ta 3.32 5.61 9.65", "N 1.11 5.77 10.01", "Ta 1.05 1.12 10.30", "N 4.72 1.18 10.52", "Ta 3.39 2.89 10.88", "N 1.27 3.12 11.17", "Ta -0.25 4.70 11.46", "N 3.39 4.93 11.70", "Ta 3.26 0.22 11.87", "N 1.23 0.31 12.25", "N 3.42 2.08 12.94", "Ta 1.94 3.88 13.12", "Ta 4.01 6.30 13.33", "Ta 4.95 2.94 14.20", "N 3.55 4.52 14.34", "N 1.26 2.68 14.72", "Ta 2.70 1.04 14.75", "N 4.91 0.85 15.22", "Ta -0.87 5.51 15.58", "N 1.27 5.43 15.94", "Ta 2.68 3.73 16.05", "N 4.92 3.52 16.44", "Ta 0.50 1.87 16.58", "N 2.68 1.71 16.98", "Ta 4.11 0.05 17.18", "N -0.96 6.27 17.61", "Ta 0.51 4.58 17.80", "N 2.68 4.42 18.16", "Ta 4.13 2.74 18.34", "N 0.47 2.57 18.73", "Ta 1.91 0.90 18.93", "N 4.10 0.73 19.31", "Ta 4.12 5.44 19.51", "N 0.47 5.28 19.90", "Ta 1.91 3.60 20.09", "N 4.09 3.43 20.46", "Ta -0.31 1.76 20.66", "N 1.88 1.60 21.04", "Ta 1.92 6.29 21.24", "N 4.10 6.13 21.62", "Ta -0.30 4.46 21.81", "N 1.88 4.29 22.20", "Ta 3.31 2.62 22.41", "N -0.36 2.47 22.79", "Ta 1.10 0.78 22.95", "N 3.32 0.61 23.31", "Ta 3.38 5.26 23.60", "N -0.29 5.20 23.82", "Ta 1.03 3.49 24.18", "N 3.16 3.26 24.47", "Ta 4.67 1.69 24.76", "N 1.03 1.46 25.00", "Ta 1.16 6.17 25.17", "N 3.20 6.07 25.55", "N 1.00 4.30 26.24", "Ta 2.48 2.50 26.42"]}, "notes_on_the_results": {"doubts": ["Few or none of the search's random starts led straight to this form, so a lower one may well exist.", "In r²SCAN the bicrystal is spin-polarised.", "In r²SCAN and RPBE the cleaved cell is spin-polarised."]}, "run_times": ["search for the boundary's low forms, on the learned potential NEP89 (in LAMMPS) and the learned potential PET-MAD, 4 runs: 910 to 1,230 s each on 16 vCPUs (AMD EPYC).", "r²SCAN relaxation of the bulk, in our DFT code (2 atoms): 33 s on 16 vCPUs (AMD EPYC).", "r²SCAN relaxation of one form of the boundary, with single points of it and of the perfect crystal, in our DFT code, 4 runs (84 to 88 atoms): 1,473 to 4,977 s each on 16 vCPUs (Intel Xeon, Intel Xeon 6975P-C).", "r²SCAN relaxation of one form of the boundary, with single points of it and of the perfect crystal, in our DFT code (180 atoms): 2,818 s on 32 vCPUs (AMD EPYC 9755).", "r²SCAN single points of the bicrystal and the perfect crystal, in our DFT code, 2 runs (84 to 88 atoms): 2,118 to 4,632 s each on 16 vCPUs (AMD EPYC, Intel Xeon).", "search for the weakest cut, on the learned potential PET-MAD, 2 runs (88 to 176 atoms): 81 to 191 s each on 16 vCPUs (AMD EPYC, Intel Xeon).", "r²SCAN relaxation and single point of the cleaved cell, in our DFT code, 2 runs (88 atoms): 5,787 to 8,453 s each on 32 vCPUs (AMD EPYC, Intel Xeon).", "search for the weakest cut, by annealing on broken bonds and then on the learned potential PET-MAD, 2 runs (88 to 176 atoms): 219 to 424 s each on 16 vCPUs (AMD EPYC, Intel Xeon).", "r²SCAN relaxation and single point of the cleaved cell, in our DFT code, 2 runs (88 to 176 atoms): 301 to 723 s each on one H100.", "r²SCAN single point of the bicrystal, on the k-points of its wider cleaved cell, in our DFT code (88 atoms): 60 s on one H100.", "PBEsol relaxation of the bulk, in our DFT code (2 atoms): 27 s on 16 vCPUs (AMD EPYC).", "PBEsol single points of the bicrystal and the perfect crystal, in our DFT code (46 atoms): 1,084 s on 16 vCPUs (Intel Xeon).", "PBEsol single point of the cleaved cell, in our DFT code (88 atoms): 60 s on one H100.", "RPBE relaxation of the bulk, in our DFT code (2 atoms): 26 s on 16 vCPUs (AMD EPYC).", "RPBE single points of the bicrystal and the perfect crystal, in our DFT code, in which at least one calculation stopped for want of memory (88 atoms): 2,113 s on 16 vCPUs (Intel Xeon).", "RPBE single points of the bicrystal and the perfect crystal, in our DFT code (46 atoms): 976 s on 32 vCPUs (AMD EPYC 9755).", "RPBE single point of the cleaved cell, in our DFT code (88 atoms): 71 s on one H100.", "r²SCAN single points of the bicrystal and the perfect crystal, in our DFT code, in which at least one calculation stopped for want of memory: 767 s on 32 vCPUs (Intel Xeon).", "r²SCAN single points of the bicrystal and the perfect crystal, in our DFT code (180 atoms): 246 s on one H100.", "search for the perfect crystal's weakest flat cut, on the learned potential PET-MAD (50 atoms): 38 s on 8 vCPUs (AMD EPYC).", "r²SCAN relaxation and single point of the cleaved cell, in our DFT code (50 atoms): 7,795 s on 16 vCPUs (Intel Xeon)."]}